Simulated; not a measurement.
{"reaction": "TaCl5 + In(CH3)3 → Ta(CH3)Cl4 + In(CH3)2Cl", "what": "Exchange of ligands in the gas: Cl on Ta changes places with CH3 on the In of In(CH3)3.", "about": "One reaction of two uncharged molecules in the gas. The first is a precursor for atomic layer or chemical vapour deposition, a fragment of one or the product of its earlier exchanges, and the other a co-reactant, etchant, by-product or radical that it may meet. Such reactions run where doses overlap, and are only analogues of those on a surface. The reaction was listed by rule, so the same pair may react faster in another way, and its molecules may never have been made. Each is taken as a monomer, though some, such as BH3 and many of Al's, dimerise. Formulas show which atoms are joined, and no multiple bonds.", "method": {"program": "PySCF 2.15.1, in Gaussian basis sets with density fitting. Elements beyond Kr have scalar-relativistic core potentials, and lighter ones no relativity.", "search": "The learned potential OrbMol-v2 searched each molecule's shapes, conformers and spins. It sought the path from random guesses with the bonds half made, and by drawing the free molecules together, and followed each saddle down on both sides. Isomers of one complex are taken to interconvert freely.", "structures": "The lowest few forms of each molecule and the lowest path's saddles were relaxed in ωB97X-D3(BJ), in def2-TZVP with def2-SVP on C and H. So were that path's intermediates, and the reactants' complex and the deepest one where the potential binds them by over 34 kJ/mol, in one whole spin. That functional also gave the harmonic vibrations (by finite differences), the dipoles, the Mayer bond orders and the Hirshfeld charges, whose free atoms are spherical, spin-restricted Hartree–Fock ones.", "energies": "Single points on those structures in def2-TZVPD, with no counterpoise correction. ωB97M-V is the main method, and each molecule has the spin that is lowest in it. Open shells are unrestricted, and so is a singlet saddle, pair's complex or molecule with a partly filled d shell, where ωB97X-D3(BJ) finds that lower. Those states were tested for stability only in that functional, from which the others start. The d⁰ molecules of Cr, Ru and Os were tested too, unless a doubt says otherwise, but are taken as open shells only where all four functionals prefer that by 8 kJ/mol or more, since exact exchange favours it. Other singlet molecules are restricted and untested. r²SCAN has no exact exchange, and usually puts barriers too low. Spin–orbit coupling is left out, but for the levels of free O, OH and halogen atoms, which are from separate first-order PBE0 runs in our DFT code.", "CCSD(T)": "On restricted Hartree–Fock orbitals with a frozen core, in def2-TZVPP, plus MP2's change on going to def2-QZVPP. It isn't extrapolated to a complete basis. Transition metals' outer s and p shells, and the d shells of Ga to Br and In to I, are correlated in these valence bases with no counterpoise correction, which overbinds their saddles and complexes (by up to 26 kJ/mol, or 39%, in a few tests in MP2).", "thermal_terms": "Ideal gases at 1 bar, of rigid rotors with unscaled harmonic vibrations, each in one conformer. The entropy of modes under about 100 cm⁻¹ is damped by Grimme's formula. All the methods share these terms.", "rates": "Transition-state theory from the free reactants over each saddle, with Eckart's tunnelling. That is in series with their meeting, as hard spheres 5 Å across, and with the products' parting, by detailed balance with such a meeting (or for a single product, with its falling apart at kT/h). They're forward rates, in the limit of high pressure, with any complex in a steady state. An error of 10 kJ/mol changes one eightfold at 300 °C. The shared entropies' error can be tenfold too, and isn't in the spread."}, "known_errors": ["Against measurements on small molecules, ωB97M-V missed three of our five marks. Its reaction enthalpies are off by 7 kJ/mol on average (8%) in 27 cases with no transition metal, which passed, and by 20 (24%) in 14 with one, which missed. Its 16 rates of abstraction are off threefold on average, which passed. Its 12 other rates are off twentyfold, and their changes between like cases by 106%, which missed. The worst are its only two of transition metals: Ti(NMe2)4 with NH3 is ten million times too slow, for no known reason, and Fe(CO)4 with H2, which changes spin, 20,000 times too fast. Its 20 activation energies are off by 7 kJ/mol (42%), which missed. In that order CCSD(T), which lacks that Ti case, is off by 6%, 16%, elevenfold, eightfold and 21%. Four more cases have no calculated rate. Nearly all the rates are of silanes and germanes, and none is of Mo, W, Ru, Rh or Ir, nor of an exchange between centres, a silylation, an addition to an oxo or a transfer of O.", "In 47 random cases with a rate, most of them small, a separate search from other random starts gave one over ten times higher in 1 (2%), by 300,000 times, and over ten times lower in 2.", "DFT refines only the potential's lowest saddle for a stage, unless that fails. "], "molecules": {"TaCl5": {"spin": "singlet", "reacting_bonds": ["Ta–Cl 2.27 Å, order 1.22"], "charges_e": ["Ta +0.61"], "dipole_D": 0.0, "symmetry_number": 6}, "In(CH3)3": {"spin": "singlet", "reacting_bonds": ["In–C 2.15 Å, order 1.03"], "charges_e": ["In +0.60"], "dipole_D": 0.01, "symmetry_number": 6}, "Ta(CH3)Cl4": {"spin": "singlet", "reacting_bonds": ["Ta–C 2.13 Å, order 1.11"], "charges_e": ["Ta +0.63"], "dipole_D": 1.41, "symmetry_number": 2}, "In(CH3)2Cl": {"spin": "singlet", "reacting_bonds": ["In–Cl 2.36 Å, order 0.92"], "charges_e": ["In +0.62"], "dipole_D": 3.84, "symmetry_number": 2}}, "reaction_enthalpy_at_298_K_kJ_mol": {"ωB97M-V": -36.1, "PW6B95-D3(BJ)": -33.0, "PBE0-D3(BJ)": -33.8, "r²SCAN-D4": -33.2, "CCSD(T)": -32.4, "range": "3.7 kJ/mol, 11% of their mean size", "signs": "agree"}, "of_which_zero_point_kJ_mol": 2.8, "reaction_entropy_at_298_K_J_mol_K": 4.8, "ωB97M-V_reaction_free_energy_at_1_bar_kJ_mol": {"100 °C": -38.0, "200 °C": -38.7, "300 °C": -39.4, "400 °C": -40.0}, "paths": [{"whole_spin": "singlet", "tries": 64, "path": "The lowest found. A lower one may exist.", "stages": [{"no_barrier": "On the potential the free reactants can fall together into the products' complex with no barrier. ωB97X-D3(BJ) single points at 23 places on that approach, from +3 to -109 kJ/mol over those molecules in their lowest spins, show none over 4 kJ/mol, though one between two of them wouldn't show, and that functional and basis tend to bind more than ωB97M-V does."}], "lowest_complexes_found": [{"what": "the products' complex", "enthalpy_over_the_free_reactants_at_298_K_kJ_mol": {"ωB97M-V": -120.7, "PW6B95-D3(BJ)": -113.7, "PBE0-D3(BJ)": -111.3, "r²SCAN-D4": -110.3, "range": "10.4 kJ/mol, 9% of their mean size", "signs": "agree"}, "entropy_at_298_K_J_mol_K": -164.9, "parting": ["Ta–Cl 2.59 Å, order 0.54", "In–C 5.38 Å, order 0.00"], "forming": ["Ta–C 2.14 Å, order 1.13", "In–Cl 2.55 Å, order 0.45"], "other_bonds_between_the_two": ["Cl–In 2.59 Å, order 0.39"], "charge_on_the_first_reactants_atoms_e": -0.14}, {"what": "an intermediate with both the old and the new bonds, off the path that was found", "enthalpy_over_the_free_reactants_at_298_K_kJ_mol": {"ωB97M-V": -70.1, "PW6B95-D3(BJ)": -69.4, "PBE0-D3(BJ)": -66.1, "r²SCAN-D4": -64.4, "range": "5.7 kJ/mol, 8% of their mean size", "signs": "agree"}, "entropy_at_298_K_J_mol_K": -192.8, "parting": ["Ta–Cl 2.54 Å, order 0.62", "In–C 2.45 Å, order 0.30"], "forming": ["Ta–C 2.30 Å, order 0.79", "In–Cl 2.49 Å, order 0.47"], "charge_on_the_first_reactants_atoms_e": -0.14}]}], "rates": {"no_saddle": "The methods enter only by the reaction's free energy, so their agreement says nothing of the rate's error.", "°C": [100, 200, 300, 400], "log10_rate_constant_cm3_per_molecule_and_s": {"hard spheres": [-9.7, -9.6, -9.6, -9.6]}, "ωB97M-V_log10_chance_per_collision": [0.0, 0.0, 0.0, 0.0], "ωB97M-V_limited_at_300_°C_by": "the reactants' meeting, so this is only a ceiling, and the need to line up can make the real rate far lower"}, "run_times": ["search over shapes, conformers and spins, with the learned potential OrbMol-v2, 4 runs (6 to 13 atoms): 17 to 28 s each on 4 vCPUs (AMD EPYC).", "ωB97X-D3(BJ) relaxations and vibrations, and single points in four functionals, in PySCF, 2 runs (6 to 9 atoms): 490 to 623 s each on 8 vCPUs (AMD EPYC, Intel Xeon).", "ωB97X-D3(BJ) relaxations and vibrations, and single points in four functionals, in PySCF, 2 runs (10 to 13 atoms): 224 to 356 s each on 4 vCPUs (AMD EPYC).", "search for a reaction's path, with the learned potential OrbMol-v2 (19 atoms): 415 s on 16 vCPUs (Intel Xeon).", "ωB97X-D3(BJ) single points along a path, in PySCF (19 atoms): 574 s on 16 vCPUs (AMD EPYC).", "ωB97X-D3(BJ) relaxation of a complex, its vibrations, and single points in four functionals, in PySCF, 2 runs (19 atoms): 2,874 to 4,314 s each on 16 vCPUs (AMD EPYC).", "CCSD(T) in a triple-zeta basis, and MP2 in that and a quadruple-zeta one, in PySCF, 2 runs (6 to 9 atoms): 460 to 1,255 s each on 16 vCPUs (AMD EPYC, Intel Xeon).", "CCSD(T) in a triple-zeta basis, and MP2 in that and a quadruple-zeta one, in PySCF, 2 runs (10 to 13 atoms): 387 to 517 s each on 8 vCPUs (AMD EPYC)."]}